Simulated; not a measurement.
{"reaction": "WF6 + SiH3OH → W(OSiH3)F5 + HF", "site": "SiH3OH stands for a lone silanol, in its smallest model. The surface is silica.", "what": "Exchange. It breaks W–F and H–O, and makes W–O and H–F.", "about": "In area-selective deposition, unwanted growth often starts at a few sites or flaws of the surface that should stay bare. This is one first reaction at such a site, of a precursor, a fragment of one, an inhibitor, a co-reactant or a by-product. The second reactant is a small molecule that stands for one site of a surface, and its other groups only cap the bonds that would go on into the solid. It's free in the gas, so it lacks the solid's stiffness, crowding and neighbouring sites, and a cap that bends round and binds can set a value or a trend. Each molecule is taken as a monomer, though some dimerise, as many of Al's do. The entropies and rates are those of two free molecules, so they don't give a chance of sticking to a surface. The reaction was listed by rule, so the same pair may react faster in another way, and its molecules may never have been made. A complex may be held by a cap, and needn't be the lowest. Formulas show which atoms were joined at the start, and no multiple bonds.", "method": {"program": "PySCF 2.15.1, in Gaussian basis sets with density fitting. Elements beyond Kr have scalar-relativistic core potentials, and lighter ones no relativity.", "search": "The learned potential OrbMol-v2 searched each molecule's shapes, conformers and spins. It sought the path from random guesses with the bonds half made, and by drawing the free molecules together, and followed each saddle down on both sides. Isomers of one complex are taken to interconvert freely.", "structures": "The lowest few forms of each molecule and the lowest path's saddles were relaxed in ωB97X-D3(BJ), in def2-TZVP with def2-SVP on C and H. So were that path's intermediates, and the reactants' complex and the deepest one where the potential binds them by over 34 kJ/mol, in one whole spin. That functional also gave the harmonic vibrations (by finite differences), the dipoles, the Mayer bond orders and the Hirshfeld charges, whose free atoms are spherical, spin-restricted Hartree–Fock ones.", "energies": "Single points on those structures in def2-TZVPD, with no counterpoise correction. ωB97M-V is the main method, and each molecule has the spin that is lowest in it. Open shells are unrestricted, and so is a singlet saddle, pair's complex or molecule with a partly filled d shell, where ωB97X-D3(BJ) finds that lower. Those states were tested for stability only in that functional, from which the others start. The d⁰ molecules of Cr, Ru and Os were tested too, unless a doubt says otherwise, but are taken as open shells only where all four functionals prefer that by 8 kJ/mol or more, since exact exchange favours it. Other singlet molecules are restricted and untested. r²SCAN has no exact exchange, and usually puts barriers too low. Spin–orbit coupling is left out, but for the levels of free O, OH and halogen atoms, which are from separate first-order PBE0 runs in our DFT code.", "CCSD(T)": "On restricted Hartree–Fock orbitals with a frozen core, in def2-TZVPP, plus MP2's change on going to def2-QZVPP. It isn't extrapolated to a complete basis. Transition metals' outer s and p shells, and the d shells of Ga to Br and In to I, are correlated in these valence bases with no counterpoise correction, which overbinds their saddles and complexes (by up to 26 kJ/mol, or 39%, in a few tests in MP2).", "thermal_terms": "Ideal gases at 1 bar, of rigid rotors with unscaled harmonic vibrations, each in one conformer. The entropy of modes under about 100 cm⁻¹ is damped by Grimme's formula. All the methods share these terms.", "rates": "Transition-state theory from the free reactants over each saddle, with Eckart's tunnelling. That is in series with their meeting, as hard spheres 5 Å across, and with the products' parting, by detailed balance with such a meeting (or for a single product, with its falling apart at kT/h). They're forward rates, in the limit of high pressure, with any complex in a steady state. An error of 10 kJ/mol changes one eightfold at 300 °C. The shared entropies' error can be tenfold too, and isn't in the spread."}, "known_errors": ["Against measurements on small molecules, ωB97M-V missed three of our five marks. Its reaction enthalpies are off by 7 kJ/mol on average (8%) in 27 cases with no transition metal, which passed, and by 20 (24%) in 14 with one, which missed. Its 16 rates of abstraction are off threefold on average, which passed. Its 12 other rates are off twentyfold, and their changes between like cases by 106%, which missed. The worst are its only two of transition metals: Ti(NMe2)4 with NH3 is ten million times too slow, for no known reason, and Fe(CO)4 with H2, which changes spin, 20,000 times too fast. Its 20 activation energies are off by 7 kJ/mol (42%), which missed. In that order CCSD(T), which lacks that Ti case, is off by 6%, 16%, elevenfold, eightfold and 21%. Four more cases have no calculated rate. Nearly all the rates are of silanes and germanes, and none is of Mo, W, Ru, Rh or Ir, nor of an exchange between centres, a silylation, an addition to an oxo or a transfer of O.", "In 47 random cases with a rate, most of them small, a separate search from other random starts gave one over ten times higher in 1 (2%), by 300,000 times, and over ten times lower in 2.", "DFT refines only the potential's lowest saddle for a stage, unless that fails. ", "No site's model was checked against a measurement on a surface. So a small difference between two sites may be chance."], "molecules": {"WF6": {"spin": "singlet", "reacting_bonds": ["W–F 1.84 Å, order 1.09"], "charges_e": ["W +0.99"], "dipole_D": 0.0, "symmetry_number": 24}, "SiH3OH": {"spin": "singlet", "reacting_bonds": ["H–O 0.96 Å, order 0.94"], "dipole_D": 1.35, "symmetry_number": 1}, "W(OSiH3)F5": {"spin": "singlet", "reacting_bonds": ["W–O 1.82 Å, order 1.25"], "charges_e": ["W +0.96"], "dipole_D": 4.05, "symmetry_number": 4}, "HF": {"spin": "singlet", "reacting_bonds": ["H–F 0.93 Å, order 0.97"], "dipole_D": 1.9, "symmetry_number": 1}}, "reaction_enthalpy_at_298_K_kJ_mol": {"ωB97M-V": -13.0, "PW6B95-D3(BJ)": -20.1, "PBE0-D3(BJ)": -17.6, "r²SCAN-D4": -8.0, "CCSD(T)": -22.8, "range": "14.8 kJ/mol, 91% of their mean size", "signs": "agree"}, "of_which_zero_point_kJ_mol": -4.8, "reaction_entropy_at_298_K_J_mol_K": -2.5, "ωB97M-V_reaction_free_energy_at_1_bar_kJ_mol": {"100 °C": -11.2, "200 °C": -9.8, "300 °C": -8.4, "400 °C": -6.9}, "paths": [{"whole_spin": "singlet", "tries": 192, "path": "The lowest found. A lower one may exist.", "stages": [{"saddle_between": "the reactants' complex and the products' complex, by descents in DFT", "imaginary_mode_cm-1": "379i", "enthalpy_over_the_free_reactants_at_298_K_kJ_mol": {"ωB97M-V": 54.9, "PW6B95-D3(BJ)": 53.6, "PBE0-D3(BJ)": 54.6, "r²SCAN-D4": 46.3, "CCSD(T)": 50.7, "range": "8.6 kJ/mol, 17% of their mean size", "signs": "agree"}, "of_which_zero_point_kJ_mol": 0.0, "entropy_at_298_K_J_mol_K": -163.7, "parting": ["W–F 2.21 Å, order 0.47", "H–O 1.27 Å, order 0.35"], "forming": ["W–O 2.01 Å, order 0.80", "H–F 1.08 Å, order 0.59"], "charge_on_the_first_reactants_atoms_e": -0.05, "structure_Å": "W 0.00 0.00 0.00; F 1.40 1.20 0.08; F -1.29 1.23 0.43; F 0.64 -0.12 1.76; F -1.61 -0.95 -1.17; F 0.03 0.66 -1.72; F 1.00 -1.43 -0.57; O -1.18 -1.36 0.91; H -1.76 -1.43 -0.22; Si -1.20 -1.99 2.46; H 0.07 -2.69 2.73; H -1.46 -0.91 3.43; H -2.33 -2.96 2.44"}]}], "rates": {"°C": [100, 200, 300, 400], "log10_rate_constant_cm3_per_molecule_and_s": {"ωB97M-V": [-22.7, -21.0, -19.8, -19.0], "PW6B95-D3(BJ)": [-22.5, -20.8, -19.7, -18.9], "PBE0-D3(BJ)": [-22.7, -21.0, -19.8, -19.0], "r²SCAN-D4": [-21.5, -20.0, -19.1, -18.4], "CCSD(T)": [-22.1, -20.5, -19.5, -18.7], "range": [1.2, 1.0, 0.7, 0.6]}, "ωB97M-V_log10_chance_per_collision": [-13.2, -11.6, -10.5, -9.7], "ωB97M-V_limited_at_300_°C_by": "a saddle", "ωB97M-V_tunnelling_factor_at_the_highest_saddle": [1.1, 1.1, 1.0, 1.0]}, "run_times": ["search over shapes, conformers and spins, with the learned potential OrbMol-v2, 4 runs (2 to 11 atoms): 12 to 39 s each on 4 vCPUs (AMD EPYC, Intel Xeon).", "ωB97X-D3(BJ) relaxations and vibrations, and single points in four functionals, in PySCF, 2 runs (7 to 11 atoms): 278 to 751 s each on 8 vCPUs (AMD EPYC).", "ωB97X-D3(BJ) relaxations and vibrations, and single points in four functionals, in PySCF, 2 runs (2 to 6 atoms): 10 to 55 s each on 4 vCPUs (AMD EPYC).", "search for a reaction's path, with the learned potential OrbMol-v2, 2 runs (13 atoms): 271 to 488 s each on 16 vCPUs (AMD EPYC).", "ωB97X-D3(BJ) saddle search and vibrations, and single points in four functionals, in PySCF (13 atoms): 1,660 s on 16 vCPUs (AMD EPYC).", "CCSD(T) in a triple-zeta basis, and MP2 in that and a quadruple-zeta one, in PySCF (13 atoms): 4,999 s on 32 vCPUs (AMD EPYC).", "CCSD(T) in a triple-zeta basis, and MP2 in that and a quadruple-zeta one, in PySCF, 2 runs (7 to 11 atoms): 630 to 2,886 s each on 16 vCPUs (AMD EPYC).", "CCSD(T) in a triple-zeta basis, and MP2 in that and a quadruple-zeta one, in PySCF, 2 runs (2 to 6 atoms): 4 to 28 s each on 4 vCPUs (AMD EPYC)."]}